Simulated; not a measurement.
{"material": "Pmmn CuTe(001) on I-42d ZnGeAs₂(110)", "family": "metals on semiconductors and insulators", "design": {"substrate": "ZnGeAs2", "film": "CuTe", "fit": 1}, "method": "One abrupt interface between two stoichiometric slabs in vacuum, at 0 K, with the film strained to the substrate. Indices are on the axes of each space group's standard setting. Each crystal was relaxed beforehand in r²SCAN+rVV10 in VASP. The learned potential PET-MAD ranked its faces and endings, and with D3 chose the arrangement, and but for magnetic metals and some other magnets set the film's thinning and inner displacements and each slab's far face, which DFT holds as they are. r²SCAN+rVV10 in our DFT code (PAW, 480 eV, dipole correction) relaxed up to 6 Å on each side of the interface, and the same atoms of each slab alone, for up to three pairs of endings. The values are those of the pair with the highest work of separation less the cost of its two cuts, which is the potential's less what the bare slabs gain in DFT. Band edges are those of the unstrained bulk crystals in HSE06, plus any spin–orbit shift from r²SCAN in VASP, lined up by the atoms' potentials in each slab's middle, and followed to the interface along any field there.", "check_against_measurements": {"summary": "The barriers were compared with published measurements on 249 pairs, whatever face was measured and with a pair's two barriers related by its measured gap, and were 0.45 eV off for electrons and 0.53 for holes (root mean square), with the largest misses on wide gaps. Their differences between two substrates under one metal beat predicting none, though for electrons only narrowly without the gaps of over 5 eV, but those between two metals on one substrate didn't: they were 0.44 eV off against 0.38, though 70% of those measured at 0.2 eV or more had the right sign. The works were compared with those of 62 pairs, mostly from liquid drops on ceramics or glass and then raised by 28% (the median by which the solid metals' calculated surface energies exceed their liquids' measured surface tensions), and were 0.76 J/m² too high on average, most of all on nitrides, SiC and diamond, and their differences were worse than predicting none (1.04 against 0.54 J/m²). The dipole is unchecked. Where two metals' barriers were calculated to differ by 0.65 eV or more, the measured difference was typically a third of that, so a ranking of metals is the calculation's, and may not hold in real contacts. The 25 electron barriers that were calculated at 0.6 eV or less, with 1.5 eV or more for holes, were 0.5 eV too low on average. About a fifth of the library was added after this comparison: most of its magnets, ordered alloys and semimetals, every crystal of over 24 atoms, and those with Pr, Nd or a noble gas. Eleven electron barriers with those metals, seven of them Cr's, were then 0.77 eV off, or 0.43 without Cr on BN, which was 2.2 eV too low. Three more were stopped unfinished.", "properties": {"electron barrier": {"bar": "missed, with an error in a change of substrate of 0.63 eV, against a bar of 0.40 and 1.31 for predicting no change", "least_change_taken_as_resolved": "0.65 eV"}, "hole barrier": {"bar": "missed, with an error in a change of substrate of 0.80 eV, against a bar of 0.40 and 1.71 for predicting no change", "least_change_taken_as_resolved": "0.8 eV"}}, "failed": {"a barrier's change between two metals on one substrate": "an error of 0.44 eV, against a bar of 0.40 and 0.38 for predicting no change", "work of separation": "an error in a change of 1.04 J/m², against a bar of 0.45 and 0.54 for predicting no change"}}, "warnings": ["Nothing tests how far the two crystals would react in time, or whether this interface could be grown. Other faces, endings or oxygen contents can give very different values."], "caution": "Some of these results are doubtful; see the notes after them.", "substrate": {"formula": "ZnGeAs2", "space_group": "I-42d", "lattice_lengths_A": [5.655, 5.655, 11.166], "face": "(110)", "cells_in_the_ending": 1, "outer_planes_before_relaxing": "ZnGeAs₂, ZnGeAs₂ at 2.0 Å", "on_the_relaxed_bare_face": "each element's outermost atom lies at a depth of 0.0 Å for As, 0.8 Å for Zn and 0.8 Å for Ge", "hse06_gap_eV": 1.02, "r2scan_rvv10_gap_without_spin_orbit_coupling_eV": 0.65, "spin_orbit_coupling_included": true, "bare_ionisation_energy_eV": 5.14, "bare_electron_affinity_eV": 4.12}, "film": {"formula": "CuTe", "space_group": "Pmmn", "lattice_lengths_A": [3.195, 3.984, 7.101], "face": "(001)", "cells_in_the_ending": 1, "outer_planes_before_relaxing": "Te, Cu at 1.7 Å, Cu at 2.2 Å", "on_the_relaxed_bare_face": "each element's outermost atom lies at a depth of 0.0 Å for Te and 1.7 Å for Cu", "note": "The lattice lengths are the unstrained crystal's, and the bare levels the strained film's.", "bare_work_function_eV": 4.82}, "fit": "10 cells of CuTe(001) on 3 of ZnGeAs₂(110), with [010] along [1-10], in 133.9 Å² and 224 atoms; the film is strained by +4.9% and +0.4% in the plane and −3.4% along its normal", "values": {"electron_barrier_eV": 0.94, "hole_barrier_eV": 0.08, "work_of_separation_J_per_m2": 0.28, "shortest_distance_across_A": 3.27, "interface_dipole_eV": -0.24}, "standard_errors": {"electron_barrier_eV": 0.2, "hole_barrier_eV": 0.2, "interface_dipole_eV": 0.2}, "definitions": {"electron_barrier_eV": "The substrate's conduction edge less the Fermi level.", "hole_barrier_eV": "The Fermi level less the substrate's valence edge.", "work_of_separation_J_per_m2": "The energy to part the interface into two relaxed slabs, with the film still strained.", "shortest_distance_across_A": "The shortest distance between an atom of the substrate and one of the film.", "interface_dipole_eV": "How far joining raises the film's levels against the substrate's, from where a common vacuum level puts them.", "standard_errors": "Rough allowances for tied endings, a field in a slab, charge in r²SCAN's bands or a semimetal's gap on the k-mesh. They aren't statistical, and leave out the method's own error."}, "search": ["the learned potential PET-MAD, with D3's dispersion, relaxed 32 placings, and has a work of separation of 0.31 J/m² for this one", "ZnGeAs₂ ends, before relaxing and in one cell of its face, in ZnGeAs₂, ZnGeAs₂ at 2.0 Å", "CuTe ends, before relaxing and in one cell of its face, in Te, Cu at 1.7 Å, Cu at 2.2 Å"], "other_endings": [], "bonding": "shortest distance across 3.27 Å (Te–Ge, the film's atom first); contacts within 1.17 times their covalent radii and 0.7 Å of both atoms' shortest: none", "structure": {"cell_A": [[4.657, 6.502, 0.0], [-15.945, 6.502, 0.0], [0.0, 0.0, 50.4]], "symbols": "As Zn Ge As As Zn Ge As As Zn Ge As As Zn Ge As As Zn Ge As As Zn Ge As As Zn Ge As As Zn Ge As As Zn Ge As As Zn Ge As As Zn Ge As As Zn Ge As As Zn Ge As As Zn Ge As As Zn Ge As As Zn Ge As As Zn Ge As As Zn Ge As As Zn Ge As As Zn Ge As As Zn Ge As As Zn Ge As As Zn Ge As As Zn Ge As As Zn Ge As As Zn Ge As As Zn Ge As As Zn Ge As As Zn Ge As As Zn Ge As As Zn Ge As As Zn Ge As As Zn Ge As As Zn Ge As As Zn Ge As As Zn Ge As Te Cu Cu Te Te Cu Cu Te Te Cu Cu Te Te Cu Cu Te Te Cu Cu Te Te Cu Cu Te Te Cu Cu Te Te Cu Cu Te Te Cu Cu Te Te Cu Cu Te Te Cu Cu Te Te Cu Cu Te Te Cu Cu Te Te Cu Cu Te Te Cu Cu Te Te Cu Cu Te Te Cu Cu Te Te Cu Cu Te Te Cu Cu Te Te Cu Cu Te", "substrate_atoms": 144, "positions_from_the_learned_potential_A": [[-7.73, 10.48, 7.39], [-9.83, 9.57, 8.16], [-5.36, 6.15, 8.18], [-3.23, 7.16, 7.62], [-6.75, 7.35, 9.73], [-6.81, 9.81, 9.61], [-9.04, 6.49, 9.72], [-9.13, 4.05, 9.76], [-3.32, 7.3, 11.74], [-5.63, 6.5, 11.75], [-10.19, 9.74, 11.74], [-7.89, 10.55, 11.72], [-9.11, 4.06, 13.74], [-9.08, 6.5, 13.74], [-6.75, 9.75, 13.74], [-6.78, 7.32, 13.74], [-7.88, 10.57, 15.74], [-10.18, 9.75, 15.74], [-5.64, 6.5, 15.74], [-3.35, 7.31, 15.74], [-6.78, 7.31, 17.73], [-6.75, 9.75, 17.74], [-9.08, 6.5, 17.74], [-9.11, 4.07, 17.74], [-3.34, 7.32, 19.73], [-12.51, 6.5, 19.74], [-10.18, 9.75, 19.74], [-7.89, 10.56, 19.74], [-9.11, 4.06, 21.73], [-9.08, 6.5, 21.74], [-6.75, 9.75, 21.74], [-6.78, 7.32, 21.74], [-7.88, 10.57, 23.73], [-10.18, 9.75, 23.74], [-5.64, 6.5, 23.74], [-3.35, 7.31, 23.74], [-6.76, 7.3, 25.77], [-6.73, 9.76, 25.74], [-9.08, 6.49, 25.74], [-9.07, 4.05, 25.75], [-3.34, 7.3, 27.78], [-12.58, 6.58, 27.83], [-10.18, 9.78, 27.74], [-7.89, 10.63, 27.74], [-9.02, 3.98, 29.84], [-8.82, 6.4, 29.41], [-6.54, 9.51, 29.39], [-6.64, 7.24, 29.97], [1.35, 3.98, 7.39], [-0.75, 3.07, 8.16], [-12.22, 6.15, 8.18], [-10.09, 7.16, 7.62], [-13.62, 7.35, 9.73], [2.26, 3.31, 9.61], [-15.91, 6.49, 9.72], [-11.34, 10.55, 9.76], [-10.19, 7.3, 11.74], [-12.5, 6.5, 11.75], [-1.12, 3.24, 11.74], [1.19, 4.05, 11.72], [-11.32, 10.56, 13.74], [4.66, 6.5, 13.74], [2.33, 3.25, 13.74], [-13.64, 7.32, 13.74], [1.2, 4.07, 15.74], [-1.11, 3.25, 15.74], [-12.51, 6.5, 15.74], [-10.21, 7.31, 15.74], [-13.65, 7.31, 17.73], [2.33, 3.25, 17.74], [4.66, 6.5, 17.74], [-11.32, 10.57, 17.74], [-10.21, 7.32, 19.73], [1.22, 6.5, 19.74], [-1.11, 3.25, 19.74], [1.19, 4.06, 19.74], [-11.32, 10.56, 21.73], [4.66, 6.5, 21.74], [2.33, 3.25, 21.74], [-13.64, 7.32, 21.74], [1.2, 4.07, 23.73], [-1.11, 3.25, 23.74], [-12.51, 6.5, 23.74], [-10.21, 7.31, 23.74], [-13.65, 7.31, 25.73], [-13.59, 9.75, 25.69], [-11.29, 13.0, 25.71], [-11.3, 10.57, 25.71], [-10.25, 7.34, 27.72], [1.15, 6.54, 27.75], [-1.1, 3.24, 27.7], [1.18, 4.1, 27.65], [-11.26, 10.47, 29.82], [-11.04, 12.89, 29.36], [-13.42, 9.51, 29.29], [-13.56, 7.28, 29.98], [-5.52, 3.98, 7.39], [-2.96, 9.57, 8.16], [1.51, 6.15, 8.18], [-1.02, 0.65, 7.62], [0.11, 7.35, 9.73], [-4.6, 3.31, 9.61], [-2.17, 6.49, 9.72], [-2.26, 4.05, 9.76], [-1.11, 0.8, 11.74], [1.24, 6.5, 11.75], [-3.33, 9.74, 11.74], [-5.68, 4.05, 11.72], [-2.24, 4.06, 13.74], [-2.21, 6.5, 13.74], [-4.54, 3.25, 13.74], [0.09, 7.32, 13.74], [-5.67, 4.07, 15.74], [-3.32, 9.75, 15.74], [1.22, 6.5, 15.74], [-1.14, 0.81, 15.74], [0.09, 7.31, 17.73], [-4.54, 3.25, 17.74], [-2.21, 6.5, 17.74], [-2.24, 4.07, 17.74], [-1.13, 0.81, 19.73], [-5.64, 6.5, 19.74], [-3.32, 9.75, 19.74], [-5.68, 4.06, 19.74], [-2.24, 4.06, 21.73], [-2.21, 6.5, 21.74], [-4.54, 3.25, 21.74], [0.09, 7.32, 21.74], [-5.67, 4.07, 23.73], [-3.32, 9.75, 23.74], [1.22, 6.5, 23.74], [-1.14, 0.81, 23.74], [0.07, 7.33, 25.72], [-4.56, 3.28, 25.78], [-2.23, 6.5, 25.75], [-2.25, 4.07, 25.71], [-1.18, 0.81, 27.66], [-5.67, 6.51, 27.85], [-7.92, 3.25, 27.79], [-5.62, 4.06, 27.86], [-1.99, 3.89, 29.84], [-1.83, 6.32, 29.44], [-4.23, 2.94, 29.57], [0.39, 7.11, 29.96], [3.4, 4.99, 43.01], [-0.09, 0.11, 41.35], [-11.17, 10.52, 40.94], [-10.01, 12.15, 39.29], [3.33, 5.04, 36.28], [-0.15, 0.17, 34.65], [-11.13, 10.47, 34.43], [-9.93, 12.05, 32.77], [1.07, 1.74, 43.01], [2.24, 3.36, 41.35], [-13.5, 7.27, 40.94], [-12.34, 8.9, 39.29], [1.03, 1.79, 36.28], [2.19, 3.4, 34.62], [-13.46, 7.23, 34.39], [-12.22, 8.8, 32.77], [0.68, 6.94, 43.01], [-2.81, 2.06, 41.35], [2.05, 5.97, 40.94], [-1.45, 1.1, 39.29], [0.68, 6.96, 36.08], [-2.73, 2.02, 34.37], [2.09, 5.93, 34.07], [-1.3, 0.99, 32.4], [-1.65, 3.69, 43.01], [-0.48, 5.31, 41.35], [-0.28, 2.72, 40.94], [0.88, 4.35, 39.29], [-1.64, 3.69, 36.08], [-0.45, 5.3, 34.39], [-0.23, 2.68, 34.06], [0.98, 4.28, 32.4], [-2.04, 8.89, 43.01], [-5.54, 4.01, 41.35], [-0.68, 7.92, 40.94], [-4.17, 3.05, 39.29], [-2.02, 8.89, 36.34], [-5.7, 4.15, 34.75], [-0.78, 7.99, 34.18], [-4.38, 3.22, 32.59], [-4.37, 5.64, 43.01], [-3.21, 7.26, 41.35], [-3.0, 4.67, 40.94], [-1.84, 6.3, 39.29], [-4.38, 5.65, 36.35], [-3.33, 7.36, 34.74], [-3.1, 4.76, 34.22], [-2.06, 6.45, 32.57], [-9.42, 4.34, 43.01], [-8.26, 5.96, 41.35], [-8.06, 3.37, 40.94], [-6.89, 5.0, 39.29], [-9.48, 4.38, 36.37], [-8.32, 6.01, 34.74], [-8.14, 3.41, 34.32], [-6.98, 5.04, 32.65], [-7.1, 7.59, 43.01], [-5.93, 9.21, 41.35], [-5.73, 6.62, 40.94], [-4.57, 8.25, 39.29], [-7.14, 7.64, 36.37], [-5.97, 9.25, 34.72], [-5.81, 6.68, 34.3], [-4.62, 8.28, 32.65], [-12.15, 6.29, 43.01], [-10.98, 7.91, 41.35], [-10.78, 5.32, 40.94], [-9.62, 6.95, 39.29], [-12.08, 6.25, 36.42], [-10.86, 7.83, 34.8], [-10.77, 5.31, 34.24], [-9.65, 6.96, 32.56], [-9.82, 9.54, 43.01], [-8.65, 11.16, 41.35], [-8.45, 8.57, 40.94], [-7.29, 10.2, 39.29], [-9.73, 9.47, 36.42], [-8.58, 11.12, 34.83], [-8.42, 8.55, 34.22], [-7.34, 10.24, 32.57]], "relaxed_positions_A": [[-7.73, 10.48, 7.39], [-9.83, 9.57, 8.16], [-5.36, 6.15, 8.18], [-3.23, 7.16, 7.62], [-6.75, 7.35, 9.73], [-6.81, 9.81, 9.61], [-9.04, 6.49, 9.72], [-9.13, 4.05, 9.76], [-3.32, 7.3, 11.74], [-5.63, 6.5, 11.75], [-10.19, 9.74, 11.74], [-7.89, 10.55, 11.72], [-9.11, 4.06, 13.74], [-9.08, 6.5, 13.74], [-6.75, 9.75, 13.74], [-6.78, 7.32, 13.74], [-7.88, 10.57, 15.74], [-10.18, 9.75, 15.74], [-5.64, 6.5, 15.74], [-3.35, 7.31, 15.74], [-6.78, 7.31, 17.73], [-6.75, 9.75, 17.74], [-9.08, 6.5, 17.74], [-9.11, 4.07, 17.74], [-3.34, 7.32, 19.73], [-12.51, 6.5, 19.74], [-10.18, 9.75, 19.74], [-7.89, 10.56, 19.74], [-9.11, 4.06, 21.73], [-9.08, 6.5, 21.74], [-6.75, 9.75, 21.74], [-6.78, 7.32, 21.74], [-7.88, 10.57, 23.73], [-10.18, 9.75, 23.74], [-5.64, 6.5, 23.74], [-3.35, 7.31, 23.74], [-6.77, 7.3, 25.76], [-6.72, 9.75, 25.72], [-9.08, 6.48, 25.72], [-9.07, 4.04, 25.75], [-3.33, 7.29, 27.77], [-12.58, 6.6, 27.8], [-10.18, 9.76, 27.72], [-7.9, 10.65, 27.71], [-9.04, 3.97, 29.81], [-8.79, 6.36, 29.32], [-6.53, 9.47, 29.28], [-6.65, 7.25, 29.96], [1.35, 3.98, 7.39], [-0.75, 3.07, 8.16], [-12.22, 6.15, 8.18], [-10.09, 7.16, 7.62], [-13.62, 7.35, 9.73], [2.26, 3.31, 9.61], [-15.91, 6.49, 9.72], [-11.34, 10.55, 9.76], [-10.19, 7.3, 11.74], [-12.5, 6.5, 11.75], [-1.12, 3.24, 11.74], [1.19, 4.05, 11.72], [-11.32, 10.56, 13.74], [4.66, 6.5, 13.74], [2.33, 3.25, 13.74], [-13.64, 7.32, 13.74], [1.2, 4.07, 15.74], [-1.11, 3.25, 15.74], [-12.51, 6.5, 15.74], [-10.21, 7.31, 15.74], [-13.65, 7.31, 17.73], [2.33, 3.25, 17.74], [4.66, 6.5, 17.74], [-11.32, 10.57, 17.74], [-10.21, 7.32, 19.73], [1.22, 6.5, 19.74], [-1.11, 3.25, 19.74], [1.19, 4.06, 19.74], [-11.32, 10.56, 21.73], [4.66, 6.5, 21.74], [2.33, 3.25, 21.74], [-13.64, 7.32, 21.74], [1.2, 4.07, 23.73], [-1.11, 3.25, 23.74], [-12.51, 6.5, 23.74], [-10.21, 7.31, 23.74], [-13.66, 7.31, 25.72], [-13.59, 9.75, 25.7], [-11.29, 12.99, 25.7], [-11.3, 10.56, 25.71], [-10.25, 7.32, 27.69], [1.16, 6.56, 27.77], [-1.08, 3.23, 27.72], [1.19, 4.11, 27.69], [-11.23, 10.44, 29.8], [-11.0, 12.84, 29.31], [-13.39, 9.45, 29.26], [-13.53, 7.24, 29.98], [-5.52, 3.98, 7.39], [-2.96, 9.57, 8.16], [1.51, 6.15, 8.18], [-1.02, 0.65, 7.62], [0.11, 7.35, 9.73], [-4.6, 3.31, 9.61], [-2.17, 6.49, 9.72], [-2.26, 4.05, 9.76], [-1.11, 0.8, 11.74], [1.24, 6.5, 11.75], [-3.33, 9.74, 11.74], [-5.68, 4.05, 11.72], [-2.24, 4.06, 13.74], [-2.21, 6.5, 13.74], [-4.54, 3.25, 13.74], [0.09, 7.32, 13.74], [-5.67, 4.07, 15.74], [-3.32, 9.75, 15.74], [1.22, 6.5, 15.74], [-1.14, 0.81, 15.74], [0.09, 7.31, 17.73], [-4.54, 3.25, 17.74], [-2.21, 6.5, 17.74], [-2.24, 4.07, 17.74], [-1.13, 0.81, 19.73], [-5.64, 6.5, 19.74], [-3.32, 9.75, 19.74], [-5.68, 4.06, 19.74], [-2.24, 4.06, 21.73], [-2.21, 6.5, 21.74], [-4.54, 3.25, 21.74], [0.09, 7.32, 21.74], [-5.67, 4.07, 23.73], [-3.32, 9.75, 23.74], [1.22, 6.5, 23.74], [-1.14, 0.81, 23.74], [0.07, 7.32, 25.73], [-4.54, 3.27, 25.75], [-2.23, 6.49, 25.73], [-2.23, 4.06, 25.73], [-1.17, 0.8, 27.67], [-5.67, 6.54, 27.82], [-7.93, 3.23, 27.77], [-5.63, 4.08, 27.82], [-2.05, 3.88, 29.85], [-1.81, 6.29, 29.38], [-4.23, 2.9, 29.43], [0.36, 7.13, 30.0], [3.39, 4.99, 43.21], [-0.1, 0.12, 41.54], [-11.18, 10.53, 41.14], [-10.02, 12.16, 39.48], [3.38, 4.99, 36.34], [-0.08, 0.11, 34.72], [-11.07, 10.43, 34.48], [-9.9, 12.03, 32.82], [1.07, 1.74, 43.21], [2.23, 3.37, 41.54], [-13.51, 7.28, 41.14], [-12.35, 8.9, 39.48], [1.13, 1.72, 36.34], [2.24, 3.36, 34.68], [-13.39, 7.19, 34.41], [-12.16, 8.8, 32.82], [0.67, 6.94, 43.21], [-2.82, 2.07, 41.54], [2.04, 5.98, 41.14], [-1.46, 1.1, 39.48], [0.62, 7.01, 36.18], [-2.8, 2.08, 34.5], [2.06, 5.96, 34.23], [-1.33, 1.01, 32.58], [-1.66, 3.69, 43.21], [-0.49, 5.32, 41.54], [-0.29, 2.73, 41.14], [0.87, 4.35, 39.48], [-1.68, 3.72, 36.19], [-0.51, 5.34, 34.52], [-0.25, 2.7, 34.23], [0.94, 4.3, 32.58], [-2.05, 8.9, 43.21], [-5.54, 4.02, 41.54], [-0.68, 7.93, 41.14], [-4.18, 3.05, 39.48], [-2.07, 8.94, 36.39], [-5.72, 4.17, 34.78], [-0.78, 8.01, 34.25], [-4.38, 3.24, 32.68], [-4.38, 5.64, 43.21], [-3.22, 7.27, 41.54], [-3.01, 4.68, 41.14], [-1.85, 6.3, 39.48], [-4.49, 5.72, 36.41], [-3.38, 7.4, 34.82], [-3.13, 4.77, 34.33], [-2.1, 6.46, 32.67], [-9.43, 4.34, 43.21], [-8.27, 5.97, 41.54], [-8.06, 3.38, 41.14], [-6.9, 5.0, 39.48], [-9.48, 4.38, 36.49], [-8.34, 6.02, 34.84], [-8.21, 3.48, 34.36], [-7.02, 5.07, 32.68], [-7.1, 7.6, 43.21], [-5.94, 9.22, 41.54], [-5.74, 6.63, 41.14], [-4.57, 8.25, 39.48], [-7.13, 7.63, 36.49], [-5.97, 9.26, 34.82], [-5.91, 6.75, 34.32], [-4.62, 8.3, 32.69], [-12.16, 6.29, 43.21], [-10.99, 7.92, 41.54], [-10.79, 5.33, 41.14], [-9.63, 6.95, 39.48], [-12.08, 6.25, 36.49], [-10.81, 7.8, 34.87], [-10.72, 5.27, 34.29], [-9.64, 6.95, 32.62], [-9.83, 9.55, 43.21], [-8.66, 11.17, 41.54], [-8.46, 8.58, 41.14], [-7.3, 10.2, 39.48], [-9.69, 9.47, 36.49], [-8.51, 11.07, 34.87], [-8.35, 8.51, 34.26], [-7.32, 10.23, 32.62]], "largest_force_eV_per_A": 0.051}, "notes_on_the_results": {"known_limit": "Against measurements of liquid metals on crystals with a gap, this method's works of separation did worse than predicting no change. They are those of ideal, clean faces, and can be many times the measured ones, above all on diamond, SiC and nitrides. Our DFT code often warns that a k-mesh, which is shifted off Γ, lacks the crystal's symmetry. For 107 bulk crystals with that warning, the HSE06 gaps were within 0.1 eV of VASP's. Its effect on the slabs is untested. ", "warnings": ["The Fermi level has reached r²SCAN's own valence band, whose carriers hold it back, so the barriers are less sure. The edges are read just behind the relaxed atoms."]}, "run_times": ["structure search with the learned potential PET-MAD and D3 (224 atoms): 350 s on 16 vCPUs (AMD EPYC).", "r²SCAN+rVV10 potentials and edges of a bulk crystal in our DFT code (8 atoms): 7 s on 16 vCPUs (Intel Xeon).", "HSE06 band edges of a bulk crystal in our DFT code (8 atoms): 28 s on 16 vCPUs (Intel Xeon).", "r²SCAN+rVV10 relaxation of a slab in our DFT code, 3 runs (80 to 224 atoms): 140 to 2,009 s each on 16 vCPUs (Intel Xeon).", "r²SCAN+rVV10 single point of a slab in our DFT code (224 atoms): 553 s on 60 vCPUs (Intel Xeon).", "r²SCAN+rVV10 single point of a slab in our DFT code, 2 runs (80 to 144 atoms): 69 to 188 s each on 16 vCPUs (Intel Xeon)."]}